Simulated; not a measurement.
{"what": "One Xe atom of 25 eV hits fluorinated monoclinic HfO₂(-111), with 18.3 F per nm², along the normal, as an ion from a plasma would", "aimed_at": "point 1 of an evenly scattered sequence", "series": "Other records change one of the energy, the projectile, the angle, the aim and the surface.", "method": "Born–Oppenheimer dynamics on r²SCAN forces from plane-wave PAW DFT in VASP, at a cutoff of 400 eV, with the PAW files F_GW_new, Hf_sv_GW, O_GW_new and Xe_GW, the Γ point, Gaussian smearing of 0.08 eV and no dipole correction. Our script moved the atoms by velocity Verlet, with a varying time step. The slab was relaxed in r²SCAN, to forces of 0.04 eV/Å, and starts at rest, with no thermal or zero-point motion. The Xe arrives as a neutral atom with 25 eV far from the surface, and stands for an ion that has been neutralised on its way in. The atoms at the slab's back are on weak springs, with friction and a mass of at least 16 daltons, so that they take up the shock as a deep solid would. Atoms over 4.6 Å to the side of the first contact have a weaker friction, which takes up what would have spread sideways, unless the projectile has touched them or they're off their sites. Spin-polarised states are tried as atoms come loose. They're also tried every 70 steps while a bond is broken. From 261 fs on, up to 32 more trials come every four steps while a recoil of B, C, N, O, S, Se, Mo or W that has been torn from its bonds has no moment, or has come back with a high spin (when a lower one is tried), and up to 20 of them every ten steps while a bond is broken and there's no spin. A torn recoil counts as loose. If a trial's state is lower, and the atom or group that gains the moment is loose, that gets the difference back as motion, having been pulled back by too high a state. Otherwise the difference is lost. Whatever comes clear of the slab is taken out of the cell, and its energy is corrected for the rest of its way by calculating it and the slab apart. The run ends 60 fs after the last atom had 1 eV or was on its way out, or at a limit of time or steps. It goes on for up to 510 fs after the hardest collision while a halogen, or a projectile heavier than He, is driven in and most of the energy is potential, since it may then rebound. If a bond has changed, an atom other than H is over 2 Å from its place, or the slab has gained or lost an atom, it's then relaxed with its back held, which is a sudden quench.", "surface": "The slab was cut from the bulk crystal, with 3 trilayers, of which the lowest is held. Some of the top layer's O were each exchanged for two F, at places that were sought with the learned potential PET-MAD and ranked in r²SCAN+rVV10. That layer is an oxyfluoride, with about a quarter of the F below the surface. Its back has the same ending, which is held too. The cell is Hf₃₆O₄₈F₄₈, over 131 Å², and 10.8 Å thick. Here only 45 atoms count as its back, and the rest are free.", "known_errors": "This is one trajectory, and no yield or mean. The first collision changes smoothly with the aim and the energy, but what leaves and what damage stays can change wholly with a shift of a few tenths of an Å, as a real surface's vibrations would bring. The surface is undamaged, where one under a plasma is soon disordered. The electrons stay in their ground state, so an ion's neutralisation energy and any heating of the electrons are left out. Along the part of its path that lies no more than 1 Å outside the slab, Lindhard and Scharff's formula puts the projectile's loss to them at 2.1 eV (8% of its energy), which is only a rough guide for so slow an atom, and ignores the slab's gap, which should lessen it. The usual cells' sizes and frictions were tested with the learned potential NEP89 and a ZBL repulsion, on 780 impacts of Ar at 25 to 75 eV on 13 surfaces, against cells of about 800 to 1,500 atoms, which for the amorphous ones were wider but no deeper. The projectile's fate was the same in 97%, and the energy that it kept differed by a mean 0.4% of the impact's. Where either cell lost an atom off its top, both lost as many in about 70%. The counts of broken bonds differed by 28% of their mean. This sort of impact hasn't been checked against measurements.", "doubts": ["Some of these results are doubtful; see the notes after them."], "depths": "Depths count down from the host's top, which is the highest atom of its own elements in the slab at rest, outside any loose molecule, and are negative above that. Bonds are judged by distance.", "first_atoms_near_the_line_of_flight_in_r²SCAN": [{"atom": "F", "depth_Å": -0.96, "off_the_line_by_Å": 1.14, "bonded_to": "2 Hf", "its_shortest_bond_Å": 2.0, "Bader_charge_e": -0.71}, {"atom": "Hf", "depth_Å": 0.48, "off_the_line_by_Å": 1.3, "bonded_to": "3 O and 4 F", "its_shortest_bond_Å": 1.96, "Bader_charge_e": 2.69}, {"atom": "O", "depth_Å": 0.09, "off_the_line_by_Å": 1.92, "bonded_to": "3 Hf", "its_shortest_bond_Å": 1.96, "Bader_charge_e": -1.25}, {"atom": "F", "depth_Å": 1.08, "off_the_line_by_Å": 0.93, "bonded_to": "3 Hf", "its_shortest_bond_Å": 2.13, "Bader_charge_e": -0.78}], "outcome_in_r²SCAN": "The Xe is reflected, and keeps 4.04 eV (16.2% of its energy). Nothing else leaves within 369 fs. Once relaxed, the slab's remaining atoms are within 0.3 Å of their places, and no bond between them is broken or new.", "the_trajectory_in_r²SCAN": {"fs": 369, "steps": 131, "the_projectile's_greatest_depth_Å": -0.68, "its_closest_approaches_Å": {"F": 2.11, "Hf": 2.18, "O": 2.44}, "what_came_clear": [{"what": "Xe", "through": "the top", "clear_after_fs": 309, "kinetic_energy_far_away_eV": 4.04, "degrees_from_the_normal": 17, "turned_by_degrees": 163, "cost_of_the_rest_of_its_way_when_taken_out_eV": 0.03}], "greatest_kinetic_energy_of_one_of_the_slab's_atoms_eV": {"O": {"in_the_trajectory": 0.7, "from_a_head-on_collision_of_two_free_atoms": 9.68}, "Hf": {"in_the_trajectory": 3.75, "from_a_head-on_collision_of_two_free_atoms": 24.42}, "F": {"in_the_trajectory": 2.46, "from_a_head-on_collision_of_two_free_atoms": 11.04}}, "where_the_energy_is_at_the_end_eV": {"the_motion_of_all_that_left": 4.04, "the_motion_of_all_that_stayed": 6.49, "potential_energy": 7.73, "taken_up_by_friction": 7.27, "lost_by_the_total's_error": -0.53}, "some_steps": {"columns": ["fs", "the projectile's depth, Å", "its kinetic energy, eV", "its nearest atom, Å", "the slab's kinetic energy, eV", "the potential energy, eV"], "rows": [[1.3, -4.4, 25.03, "F 3.63", 0.0, -0.02], [11.6, -3.78, 24.96, "F 3.04", 0.0, 0.05], [22.3, -3.13, 24.2, "F 2.48", 0.04, 0.77], [33.1, -2.5, 21.03, "F 2.13", 0.89, 3.1], [47.1, -1.79, 15.55, "F 2.27", 2.72, 6.79], [63.2, -1.13, 7.49, "Hf 2.20", 6.54, 11.05], [66.1, -1.04, 6.04, "Hf 2.18", 7.1, 11.93], [90.1, -0.71, 2.87, "F 2.55", 8.29, 13.8], [165.1, -1.32, 2.7, "F 2.82", 6.58, 14.35], [222.1, -2.49, 3.8, "F 2.80", 7.81, 10.58], [249.1, -3.11, 4.02, "F 3.13", 8.13, 9.36], [303.1, -4.38, 4.08, "F 3.87", 7.67, 8.28], [345.1, null, null, null, 5.73, 9.13]]}}, "the_hardest_collision": {"about": "The step with the greatest force on the projectile, before anything had left. Its potential energy counts from the slab at rest and the projectile far away, and is a single point in each method on r²SCAN's structures.", "fs": 66.1, "depth_Å": -1.04, "nearest_atom": "Hf", "distance_Å": 2.18, "r²SCAN_force_eV_per_Å": 21.6, "the_projectile's_kinetic_energy_eV": 6.04, "potential_energy_eV": {"r²SCAN": 11.93, "r²SCAN+rVV10": 11.53, "PBEsol": 10.93, "RPBE": 12.9}, "the_methods'_spread": "1.97 eV, which is 8% of the impact's energy"}, "afterwards": {"about": "The slab was relaxed in r²SCAN to forces of 0.04 eV/Å, which can leave a few tenths of an eV of strain. The lasting energy is that of this slab, and of each atom or group that was taken out, relaxed and at rest, over the untouched slab's and the free projectile's. The other methods' are single points on r²SCAN's structures.", "lasting_energy_eV (negative is downhill)": {"r²SCAN": 0.0, "r²SCAN+rVV10": 0.03, "PBEsol": 0.01, "RPBE": -0.17}, "methods_on_its_sign": "too near zero to tell"}, "starting_structure": {"about": "36 atoms at and beneath the first contact, relaxed in r²SCAN. All places are in Cartesian Å, with x and y from the aim, and z from the host's top. The line of flight crosses x = y = 0 at z = 3.78.", "cell": [[11.87, 0.0, 0.0], [-4.945, 11.033, 0.0], [0.0, 0.0, 24.8]], "r²SCAN_gap_on_these_k-points_eV": 5.22, "atoms": ["F -0.35 3.53 1.78", "F -1.01 -3.82 1.78", "F 1.84 -3.21 1.19", "F -3.76 0.47 1.19", "F 0.22 -1.12 0.96", "F 2.80 -0.61 0.89", "F -2.80 3.07 0.89", "F 1.07 1.84 0.64", "F -2.29 -2.15 0.33", "F 3.97 1.53 0.33", "Hf -0.69 3.01 0.00", "Hf -1.35 -4.34 0.00", "O -1.52 1.18 -0.09", "O 4.09 -2.50 -0.09", "Hf 1.99 -2.06 -0.30", "Hf -3.61 1.62 -0.29", "Hf -1.10 -0.69 -0.48", "F -0.04 -2.76 -0.73", "F 0.62 4.60 -0.72", "Hf 2.21 1.47 -0.98", "Hf -4.06 -2.20 -0.98", "F 0.90 -0.24 -1.08", "O -3.17 -0.35 -1.21", "O 3.09 3.33 -1.21", "O 3.35 -0.26 -1.43", "O -2.25 3.42 -1.43", "O 0.46 2.26 -1.71", "O -1.10 -1.10 -2.42", "O 1.71 -2.06 -2.73", "O 2.50 1.56 -3.08", "Hf -2.79 -0.16 -3.35", "O -1.51 1.39 -3.54", "Hf 2.99 -0.50 -3.55", "Hf 0.44 2.02 -3.77", "Hf -0.03 -2.00 -3.97", "O 0.94 -0.04 -4.25"]}, "notes_on_the_results": {"doubts": ["The total energy rose by up to 0.53 eV (2% of the impact's energy)."]}, "run_times": ["r²SCAN relaxation in VASP (132 atoms): 1,731 s on 32 vCPUs (AMD EPYC).", "single points of a free atom or molecule in VASP, in several spin states (r²SCAN) (1 atoms): 139 s on 16 vCPUs (AMD EPYC).", "a leg of a r²SCAN trajectory in VASP, 3 runs (133 atoms): 738 to 7,299 s each on 32 vCPUs (AMD EPYC).", "single points in VASP (r²SCAN, r²SCAN+rVV10, PBEsol, RPBE), 3 runs (132 to 133 atoms): 383 to 556 s each on 32 vCPUs (AMD EPYC).", "single points of a free atom or molecule in VASP, in several spin states (r²SCAN, r²SCAN+rVV10, PBEsol, RPBE) (1 atoms): 111 s on 16 vCPUs (AMD EPYC).", "r²SCAN relaxation in VASP, after an impact (132 atoms): 3,206 s on 32 vCPUs (AMD EPYC).", "r²SCAN single point in VASP, with Bader's charges by critic2 (132 atoms): 262 s on 32 vCPUs (AMD EPYC)."]}